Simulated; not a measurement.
{"material": "Pcca BiGaO₃(010) on R3m MoS₂(0001)", "family": "junctions of semiconductors and insulators", "design": {"substrate": "MoS2 R3m", "film": "BiGaO3", "fit": 1}, "method": "One abrupt interface between two stoichiometric slabs in vacuum, at 0 K, with the film strained to the substrate. Indices are on the axes of each space group's standard setting. Each crystal was relaxed beforehand in r²SCAN+rVV10 in VASP. The learned potential PET-MAD ranked its faces and endings, and with D3 chose the arrangement, and but for magnetic metals and some other magnets set the film's thinning and inner displacements and each slab's far face, which DFT holds as they are. r²SCAN+rVV10 in our DFT code (PAW, 480 eV, dipole correction) relaxed up to 6 Å on each side of the interface, and the same atoms of each slab alone, for up to three pairs of endings. The values are those of the pair with the highest work of separation less the cost of its two cuts, which is the potential's less what the bare slabs gain in DFT. Band edges are those of the unstrained bulk crystals in HSE06, plus any spin–orbit shift from r²SCAN in VASP, lined up by the atoms' potentials in each slab's middle, and followed to the interface along any field there.", "check_against_measurements": {"summary": "The valence offsets were compared with published measurements on 103 pairs, whatever face was measured, and the conduction offsets on 40, many of them derived from measured gaps. They were 0.91 and 0.93 eV off (root mean square). Half of the valence offsets were within 0.38 eV, but 19 missed by over 1 eV, and the worst by 3.9 eV. Sorted afterwards, those with a face that is said to be made neutral by a partly filled plane, or with a warning of a field, did no better than predicting no change, and those with a gap of over 6 eV were about 1.2 eV off. The work and the dipole are unchecked. About a fifth of the library was added after this comparison: most of its magnets, ordered alloys and semimetals, every crystal of over 24 atoms, and those with Pr, Nd or a noble gas.", "properties": {"valence offset": {"bar": "missed, with a mean error in a change of 0.92 eV, against a bar of 0.35 and 1.76 for predicting no change", "least_change_taken_as_resolved": "0.95 eV"}, "conduction offset": {"bar": "missed, with a mean error in a change of 0.70 eV, against a bar of 0.35 and 1.42 for predicting no change", "least_change_taken_as_resolved": "0.95 eV"}}}, "known_limit": "Our DFT code often warns that a k-mesh, which is shifted off Γ, lacks the crystal's symmetry. For 107 bulk crystals with that warning, the HSE06 gaps were within 0.1 eV of VASP's. Its effect on the slabs is untested.", "warnings": ["Nothing tests how far the two crystals would react in time, or whether this interface could be grown. Other faces, endings or oxygen contents can give very different values."], "caution": "Some of these results are doubtful; see the notes after them.", "substrate": {"formula": "MoS2", "space_group": "R3m", "lattice_lengths_A": [3.178, 3.178, 18.608], "face": "(0001)", "cells_in_the_ending": 1, "outer_planes_before_relaxing": "S, Mo at 1.6 Å", "on_the_relaxed_bare_face": "each element's outermost atom lies at a depth of 0.0 Å for S and 1.6 Å for Mo", "hse06_gap_eV": 1.41, "r2scan_rvv10_gap_without_spin_orbit_coupling_eV": 1.02, "spin_orbit_coupling_included": true, "bare_ionisation_energy_eV": 5.74, "bare_electron_affinity_eV": 4.33}, "film": {"formula": "BiGaO3", "space_group": "Pcca", "lattice_lengths_A": [5.413, 5.143, 9.878], "face": "(010)", "cells_in_the_ending": 1, "outer_planes_before_relaxing": "Bi₂, O₄ at 1.2 Å, O₂ at 1.9 Å, Ga₄ at 2.6 Å (the cut goes through a plane of Bi₄, and leaves it partly filled, with Bi₂)", "on_the_relaxed_bare_face": "each element's outermost atom lies at a depth of 0.0 Å for Bi, 0.7 Å for O and 2.2 Å for Ga", "note": "The lattice lengths are the unstrained crystal's, and the bare levels the strained film's.", "hse06_gap_eV": 2.94, "r2scan_rvv10_gap_without_spin_orbit_coupling_eV": 2.34, "spin_orbit_coupling_included": true, "bare_ionisation_energy_eV": 5.35, "bare_electron_affinity_eV": 2.41}, "fit": "1 cell of BiGaO₃(010) on 6 of MoS₂(0001), with [100] along [10-10], in 52.5 Å² and 152 atoms; the film is strained by +1.7% and −3.5% in the plane and +1.2% along its normal", "values": {"valence_offset_eV": 0.23, "conduction_offset_eV": 1.76, "work_of_separation_J_per_m2": 0.24, "shortest_distance_across_A": 3.54, "interface_dipole_eV": -0.15, "alignment": "staggered (type II), with the lower conduction edge in MoS₂ and the higher valence edge in BiGaO₃"}, "standard_errors": {}, "definitions": {"valence_offset_eV": "The film's valence edge less the substrate's.", "conduction_offset_eV": "The film's conduction edge less the substrate's.", "work_of_separation_J_per_m2": "The energy to part the interface into two relaxed slabs, with the film still strained.", "shortest_distance_across_A": "The shortest distance between an atom of the substrate and one of the film.", "interface_dipole_eV": "How far joining raises the film's levels against the substrate's, from where a common vacuum level puts them."}, "search": ["the learned potential PET-MAD, with D3's dispersion, relaxed 32 placings, and has a work of separation of 0.27 J/m² for this one", "MoS₂ ends, before relaxing and in one cell of its face, in S, Mo at 1.6 Å", "BiGaO₃ ends, before relaxing and in one cell of its face, in Bi₂, O₄ at 1.2 Å, O₂ at 1.9 Å, Ga₄ at 2.6 Å (the cut goes through a plane of Bi₄, and leaves it partly filled, with Bi₂)"], "other_endings": [], "bonding": "shortest distance across 3.54 Å (Bi–S, the film's atom first); contacts within 1.17 times their covalent radii and 0.7 Å of both atoms' shortest: none", "structure": {"cell_A": [[0.0, 5.504, 0.0], [-9.533, 0.0, 0.0], [0.0, 0.0, 60.48]], "symbols": "S Mo S S Mo S S Mo S S Mo S S Mo S S Mo S S Mo S S Mo S S Mo S S Mo S S Mo S S Mo S S Mo S S Mo S S Mo S S Mo S S Mo S S Mo S S Mo S S Mo S S Mo S S Mo S S Mo S S Mo S Bi Bi O O O O O O Ga Ga Ga Ga O O O O O O Bi Bi Bi Bi O O O O O O Ga Ga Ga Ga O O O O O O Bi Bi Bi Bi O O O O O O Ga Ga Ga Ga O O O O O O Bi Bi Bi Bi O O O O O O Ga Ga Ga Ga O O O O O O Bi Bi", "substrate_atoms": 72, "positions_from_the_learned_potential_A": [[-4.77, 0.93, 7.78], [-4.77, 2.76, 9.34], [-4.77, 0.93, 10.89], [-6.36, 0.0, 13.93], [-6.36, 1.83, 15.48], [-6.36, 0.0, 17.03], [-6.36, 1.83, 20.13], [-4.77, 0.92, 21.68], [-6.36, 1.83, 23.24], [-4.76, 0.94, 26.27], [-4.76, 2.77, 27.82], [-4.76, 0.94, 29.37], [-6.36, 3.68, 7.78], [-6.36, 0.01, 9.34], [-6.36, 3.68, 10.89], [-7.94, 2.75, 13.93], [-7.94, 4.59, 15.48], [-7.94, 2.75, 17.03], [-7.94, 4.59, 20.13], [-6.36, 3.67, 21.68], [-7.94, 4.59, 23.24], [-6.35, 3.69, 26.27], [-6.35, 0.02, 27.82], [-6.35, 3.69, 29.38], [-1.59, 0.93, 7.78], [-1.59, 2.76, 9.34], [-1.59, 0.93, 10.89], [-3.18, 0.0, 13.93], [-3.18, 1.83, 15.48], [-3.18, 0.0, 17.03], [-3.18, 1.83, 20.13], [-1.59, 0.92, 21.68], [-3.18, 1.83, 23.24], [-1.58, 0.94, 26.26], [-1.58, 2.77, 27.82], [-1.58, 0.94, 29.37], [-3.18, 3.68, 7.78], [-3.18, 0.01, 9.34], [-3.18, 3.68, 10.89], [-4.77, 2.75, 13.93], [-4.77, 4.59, 15.48], [-4.77, 2.75, 17.03], [-4.77, 4.59, 20.13], [-3.18, 3.67, 21.68], [-4.77, 4.59, 23.24], [-3.17, 3.69, 26.26], [-3.17, 0.03, 27.82], [-3.17, 3.7, 29.36], [-7.95, 0.93, 7.78], [-7.95, 2.76, 9.34], [-7.95, 0.93, 10.89], [-0.0, 0.0, 13.93], [-0.0, 1.83, 15.48], [-9.53, 0.0, 17.03], [-0.0, 1.83, 20.13], [-7.94, 0.92, 21.68], [-9.53, 1.83, 23.24], [-7.94, 0.94, 26.27], [-7.94, 2.77, 27.82], [-7.94, 0.93, 29.37], [-0.0, 3.68, 7.78], [-0.0, 0.01, 9.34], [-0.0, 3.68, 10.89], [-1.59, 2.75, 13.93], [-1.59, 4.59, 15.48], [-1.59, 2.75, 17.03], [-1.59, 4.59, 20.13], [-0.0, 3.67, 21.68], [-1.59, 4.59, 23.24], [-9.53, 3.69, 26.27], [-9.53, 0.02, 27.82], [-0.0, 3.7, 29.37], [-6.08, 5.18, 52.7], [-1.32, 5.2, 52.69], [-4.28, 0.38, 52.01], [-5.76, 3.28, 51.97], [-9.05, 4.49, 52.01], [-0.99, 1.59, 51.96], [-7.04, 0.71, 51.07], [-2.27, 4.17, 51.06], [-8.4, 5.04, 50.42], [-1.57, 2.48, 50.5], [-6.33, 2.39, 50.51], [-3.63, 5.33, 50.41], [-2.68, 1.24, 49.65], [-7.45, 3.62, 49.66], [-5.45, 1.6, 49.07], [-4.43, 4.35, 49.08], [-0.69, 3.27, 49.06], [-9.2, 0.52, 49.09], [-6.05, 5.2, 47.86], [-3.85, 2.44, 47.87], [-8.61, 2.42, 47.87], [-1.28, 5.18, 47.86], [-4.47, 0.54, 46.67], [-5.52, 3.27, 46.7], [-9.21, 4.34, 46.69], [-0.72, 1.58, 46.67], [-7.36, 1.06, 46.0], [-2.6, 3.81, 46.01], [-8.39, 5.19, 45.27], [-1.57, 2.43, 45.27], [-6.33, 2.43, 45.27], [-3.63, 5.19, 45.27], [-2.59, 1.06, 44.53], [-7.36, 3.81, 44.53], [-5.49, 1.58, 43.86], [-4.44, 4.34, 43.84], [-0.75, 3.28, 43.84], [-9.24, 0.54, 43.86], [-6.08, 5.19, 42.66], [-3.88, 2.43, 42.66], [-8.65, 2.43, 42.67], [-1.31, 5.19, 42.66], [-4.47, 0.54, 41.46], [-5.52, 3.27, 41.49], [-9.21, 4.34, 41.48], [-0.72, 1.58, 41.47], [-7.36, 1.06, 40.8], [-2.6, 3.81, 40.8], [-8.39, 5.19, 40.06], [-1.57, 2.43, 40.06], [-6.33, 2.43, 40.06], [-3.63, 5.19, 40.06], [-2.59, 1.06, 39.33], [-7.36, 3.81, 39.32], [-5.49, 1.58, 38.66], [-4.44, 4.34, 38.63], [-0.75, 3.28, 38.64], [-9.24, 0.54, 38.66], [-6.11, 5.17, 37.45], [-3.91, 2.42, 37.45], [-8.69, 2.44, 37.45], [-1.35, 5.2, 37.45], [-4.5, 0.5, 36.27], [-5.54, 3.26, 36.25], [-9.26, 4.36, 36.28], [-0.77, 1.6, 36.24], [-7.27, 0.87, 35.68], [-2.51, 3.99, 35.67], [-8.39, 5.14, 34.82], [-1.57, 2.57, 34.89], [-6.34, 2.29, 34.9], [-3.63, 5.22, 34.81], [-2.93, 1.4, 34.28], [-7.7, 3.46, 34.29], [-5.7, 1.72, 33.31], [-4.25, 4.31, 33.39], [-0.92, 3.14, 33.3], [-9.02, 0.55, 33.4], [-3.9, 2.43, 32.62], [-8.65, 2.42, 32.62]], "relaxed_positions_A": [[-4.77, 0.93, 7.78], [-4.77, 2.76, 9.34], [-4.77, 0.93, 10.89], [-6.36, 0.0, 13.93], [-6.36, 1.83, 15.48], [-6.36, 0.0, 17.03], [-6.36, 1.83, 20.13], [-4.77, 0.92, 21.68], [-6.36, 1.83, 23.24], [-4.77, 0.94, 26.31], [-4.76, 2.78, 27.87], [-4.77, 0.94, 29.42], [-6.36, 3.68, 7.78], [-6.36, 0.01, 9.34], [-6.36, 3.68, 10.89], [-7.94, 2.75, 13.93], [-7.94, 4.59, 15.48], [-7.94, 2.75, 17.03], [-7.94, 4.59, 20.13], [-6.36, 3.67, 21.68], [-7.94, 4.59, 23.24], [-6.35, 3.69, 26.32], [-6.35, 0.02, 27.87], [-6.35, 3.69, 29.43], [-1.59, 0.93, 7.78], [-1.59, 2.76, 9.34], [-1.59, 0.93, 10.89], [-3.18, 0.0, 13.93], [-3.18, 1.83, 15.48], [-3.18, 0.0, 17.03], [-3.18, 1.83, 20.13], [-1.59, 0.92, 21.68], [-3.18, 1.83, 23.24], [-1.59, 0.94, 26.31], [-1.59, 2.78, 27.86], [-1.59, 0.94, 29.43], [-3.18, 3.68, 7.78], [-3.18, 0.01, 9.34], [-3.18, 3.68, 10.89], [-4.77, 2.75, 13.93], [-4.77, 4.59, 15.48], [-4.77, 2.75, 17.03], [-4.77, 4.59, 20.13], [-3.18, 3.67, 21.68], [-4.77, 4.59, 23.24], [-3.18, 3.69, 26.31], [-3.17, 0.03, 27.86], [-3.17, 3.7, 29.41], [-7.95, 0.93, 7.78], [-7.95, 2.76, 9.34], [-7.95, 0.93, 10.89], [0.0, 0.0, 13.93], [0.0, 1.83, 15.48], [-9.53, 0.0, 17.03], [0.0, 1.83, 20.13], [-7.94, 0.92, 21.68], [-9.53, 1.83, 23.24], [-7.94, 0.94, 26.31], [-7.94, 2.77, 27.87], [-7.94, 0.93, 29.42], [-0.0, 3.68, 7.78], [-0.0, 0.01, 9.34], [-0.0, 3.68, 10.89], [-1.59, 2.75, 13.93], [-1.59, 4.59, 15.48], [-1.59, 2.75, 17.03], [-1.59, 4.59, 20.13], [0.0, 3.67, 21.68], [-1.59, 4.59, 23.24], [-9.53, 3.69, 26.31], [-9.53, 0.03, 27.86], [-0.0, 3.7, 29.42], [-6.09, 5.17, 52.67], [-1.33, 5.19, 52.67], [-4.29, 0.37, 51.98], [-5.76, 3.27, 51.94], [-9.06, 4.48, 51.99], [-1.0, 1.58, 51.94], [-7.05, 0.7, 51.04], [-2.28, 4.16, 51.03], [-8.4, 5.03, 50.39], [-1.57, 2.47, 50.47], [-6.34, 2.38, 50.48], [-3.64, 5.32, 50.38], [-2.69, 1.23, 49.63], [-7.46, 3.61, 49.64], [-5.46, 1.59, 49.05], [-4.44, 4.34, 49.05], [-0.7, 3.26, 49.03], [-9.21, 0.51, 49.06], [-6.06, 5.19, 47.84], [-3.86, 2.44, 47.84], [-8.62, 2.41, 47.84], [-1.28, 5.17, 47.84], [-4.48, 0.53, 46.64], [-5.53, 3.26, 46.67], [-9.22, 4.33, 46.66], [-0.73, 1.57, 46.64], [-7.37, 1.05, 45.98], [-2.61, 3.8, 45.98], [-8.4, 5.18, 45.24], [-1.57, 2.42, 45.24], [-6.34, 2.42, 45.24], [-3.63, 5.18, 45.24], [-2.6, 1.05, 44.51], [-7.37, 3.8, 44.5], [-5.5, 1.57, 43.84], [-4.45, 4.33, 43.81], [-0.76, 3.27, 43.82], [-9.24, 0.53, 43.83], [-6.09, 5.18, 42.64], [-3.89, 2.42, 42.64], [-8.66, 2.42, 42.64], [-1.32, 5.18, 42.63], [-4.48, 0.53, 41.44], [-5.53, 3.26, 41.46], [-9.22, 4.33, 41.46], [-0.73, 1.57, 41.44], [-7.37, 1.05, 40.77], [-2.61, 3.8, 40.78], [-8.4, 5.18, 40.03], [-1.57, 2.42, 40.04], [-6.34, 2.42, 40.04], [-3.63, 5.18, 40.03], [-2.6, 1.05, 39.3], [-7.37, 3.8, 39.3], [-5.5, 1.57, 38.63], [-4.45, 4.33, 38.61], [-0.76, 3.27, 38.61], [-9.24, 0.53, 38.63], [-6.11, 5.16, 37.44], [-3.92, 2.41, 37.44], [-8.69, 2.43, 37.43], [-1.35, 5.19, 37.44], [-4.54, 0.52, 36.22], [-5.52, 3.27, 36.22], [-9.3, 4.33, 36.23], [-0.76, 1.58, 36.21], [-7.3, 0.87, 35.66], [-2.53, 3.98, 35.64], [-8.4, 5.13, 34.81], [-1.56, 2.58, 34.89], [-6.33, 2.26, 34.91], [-3.64, 5.22, 34.8], [-2.92, 1.4, 34.25], [-7.68, 3.45, 34.27], [-5.7, 1.72, 33.3], [-4.22, 4.33, 33.33], [-0.91, 3.12, 33.29], [-8.97, 0.51, 33.34], [-3.89, 2.43, 32.63], [-8.63, 2.41, 32.63]], "largest_force_eV_per_A": 0.032}, "notes_on_the_results": {"warnings": ["BiGaO₃'s bare levels, and so the dipole, are those of its partly filled plane, and may be far from a real surface's. So may the line-up, where the crystals hardly bond."]}, "run_times": ["structure search with the learned potential PET-MAD and D3 (152 atoms): 282 s on 16 vCPUs (AMD EPYC).", "r²SCAN+rVV10 potentials and edges of a bulk crystal in our DFT code, 2 runs (3 to 20 atoms): 7 to 9 s each on 16 vCPUs (AMD EPYC).", "HSE06 band edges of a bulk crystal in our DFT code (3 atoms): 17 s on 16 vCPUs (AMD EPYC).", "HSE06 band edges of a bulk crystal in our DFT code (20 atoms): 26 s on 60 vCPUs (AMD EPYC).", "r²SCAN+rVV10 relaxation of a slab in our DFT code, 3 runs (72 to 152 atoms): 38 to 1,067 s each on 16 vCPUs (Intel Xeon).", "r²SCAN+rVV10 single point of a slab in our DFT code, 3 runs (72 to 152 atoms): 33 to 243 s each on 16 vCPUs (Intel Xeon)."]}